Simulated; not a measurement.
{"material": "P4₂/mnm SnO₂(110) on I4/mmm Ca₄Sb₂O(001)", "family": "junctions of semiconductors and insulators", "design": {"substrate": "Ca4Sb2O", "film": "SnO2", "fit": 1}, "method": "One abrupt interface between two stoichiometric slabs in vacuum, at 0 K, with the film strained to the substrate. Indices are on the axes of each space group's standard setting. Each crystal was relaxed beforehand in r²SCAN+rVV10 in VASP. The learned potential PET-MAD ranked its faces and endings, and with D3 chose the arrangement, and but for magnetic metals and some other magnets set the film's thinning and inner displacements and each slab's far face, which DFT holds as they are. r²SCAN+rVV10 in our DFT code (PAW, 480 eV, dipole correction) relaxed up to 6 Å on each side of the interface, and the same atoms of each slab alone, for up to three pairs of endings. The values are those of the pair with the highest work of separation less the cost of its two cuts, which is the potential's less what the bare slabs gain in DFT. Band edges are those of the unstrained bulk crystals in HSE06, plus any spin–orbit shift from r²SCAN in VASP, lined up by the atoms' potentials in each slab's middle, and followed to the interface along any field there.", "check_against_measurements": {"summary": "The valence offsets were compared with published measurements on 103 pairs, whatever face was measured, and the conduction offsets on 40, many of them derived from measured gaps. They were 0.91 and 0.93 eV off (root mean square). Half of the valence offsets were within 0.38 eV, but 19 missed by over 1 eV, and the worst by 3.9 eV. Sorted afterwards, those with a face that is said to be made neutral by a partly filled plane, or with a warning of a field, did no better than predicting no change, and those with a gap of over 6 eV were about 1.2 eV off. The work and the dipole are unchecked. About a fifth of the library was added after this comparison: most of its magnets, ordered alloys and semimetals, every crystal of over 24 atoms, and those with Pr, Nd or a noble gas.", "properties": {"valence offset": {"bar": "missed, with a mean error in a change of 0.92 eV, against a bar of 0.35 and 1.76 for predicting no change", "least_change_taken_as_resolved": "0.95 eV"}, "conduction offset": {"bar": "missed, with a mean error in a change of 0.70 eV, against a bar of 0.35 and 1.42 for predicting no change", "least_change_taken_as_resolved": "0.95 eV"}}}, "known_limit": "Our DFT code often warns that a k-mesh, which is shifted off Γ, lacks the crystal's symmetry. For 107 bulk crystals with that warning, the HSE06 gaps were within 0.1 eV of VASP's. Its effect on the slabs is untested.", "warnings": ["Nothing tests how far the two crystals would react in time, or whether this interface could be grown. Other faces, endings or oxygen contents can give very different values."], "caution": "Some of these results are doubtful; see the notes after them.", "substrate": {"formula": "Ca4Sb2O", "space_group": "I4/mmm", "lattice_lengths_A": [4.679, 4.679, 16.253], "face": "(001)", "cells_in_the_ending": 1, "outer_planes_before_relaxing": "Ca, Sb at 0.4 Å, Ca₂O at 2.7 Å", "on_the_relaxed_bare_face": "each element's outermost atom lies at a depth of 0.0 Å for Ca, 0.2 Å for Sb and 2.5 Å for O", "hse06_gap_eV": 1.36, "r2scan_rvv10_gap_without_spin_orbit_coupling_eV": 1.24, "spin_orbit_coupling_included": true, "bare_ionisation_energy_eV": 4.02, "bare_electron_affinity_eV": 2.66}, "film": {"formula": "SnO2", "space_group": "P4_2/mnm", "lattice_lengths_A": [4.752, 4.752, 3.205], "face": "(110)", "cells_in_the_ending": 1, "outer_planes_before_relaxing": "O, Sn₂O₂ at 1.3 Å, O at 2.6 Å", "on_the_relaxed_bare_face": "each element's outermost atom lies at a depth of 0.0 Å for O and 1.1 Å for Sn", "note": "The lattice lengths are the unstrained crystal's, and the bare levels the strained film's.", "hse06_gap_eV": 2.85, "r2scan_rvv10_gap_without_spin_orbit_coupling_eV": 1.75, "spin_orbit_coupling_included": true, "bare_ionisation_energy_eV": 8.97, "bare_electron_affinity_eV": 6.12}, "fit": "2 cells of SnO₂(110) on 2 of Ca₄Sb₂O(001), with [1-10] along [1-10], in 43.8 Å² and 114 atoms; the film is strained by +3.2% and −1.5% in the plane and −0.9% along its normal", "values": {"valence_offset_eV": -3.5, "conduction_offset_eV": -2.01, "work_of_separation_J_per_m2": 1.18, "shortest_distance_across_A": 2.22, "interface_dipole_eV": 1.45, "alignment": "a broken gap (type III), with the lower conduction edge in SnO₂ and the higher valence edge in Ca₄Sb₂O"}, "standard_errors": {"valence_offset_eV": 0.2, "conduction_offset_eV": 0.2, "interface_dipole_eV": 0.2}, "definitions": {"valence_offset_eV": "The film's valence edge less the substrate's.", "conduction_offset_eV": "The film's conduction edge less the substrate's.", "work_of_separation_J_per_m2": "The energy to part the interface into two relaxed slabs, with the film still strained.", "shortest_distance_across_A": "The shortest distance between an atom of the substrate and one of the film.", "interface_dipole_eV": "How far joining raises the film's levels against the substrate's, from where a common vacuum level puts them.", "standard_errors": "Rough allowances for tied endings, a field in a slab, charge in r²SCAN's bands or a semimetal's gap on the k-mesh. They aren't statistical, and leave out the method's own error."}, "search": ["the learned potential PET-MAD, with D3's dispersion, relaxed 32 placings, and has a work of separation of 1.14 J/m² for this one", "Ca₄Sb₂O ends, before relaxing and in one cell of its face, in Ca, Sb at 0.4 Å, Ca₂O at 2.7 Å", "SnO₂ ends, before relaxing and in one cell of its face, in O, Sn₂O₂ at 1.3 Å, O at 2.6 Å"], "other_endings": [], "bonding": "shortest distance across 2.22 Å (O–Ca, the film's atom first); contacts within 1.17 times their covalent radii and 0.7 Å of both atoms' shortest: O–Ca 4.6 per nm² at 2.22 Å", "structure": {"cell_A": [[4.679, 4.679, 0.0], [-4.679, 4.679, 0.0], [0.0, 0.0, 57.6]], "symbols": "Ca Sb Ca Ca O Sb Ca Ca Sb Ca Ca O Sb Ca Ca Sb Ca Ca O Sb Ca Ca Sb Ca Ca O Sb Ca Ca Sb Ca Ca O Sb Ca Ca Sb Ca Ca O Sb Ca O Sn Sn O O O O Sn Sn O O O O Sn Sn O O O O Sn Sn O O O O Sn Sn O O O O Sn Sn O O O O Sn Sn O O O O Sn Sn O O O O Sn Sn O O O O Sn Sn O O O O Sn Sn O O O O Sn Sn O O O", "substrate_atoms": 42, "positions_from_the_learned_potential_A": [[0.0, 9.36, 7.28], [2.34, 2.34, 7.52], [2.34, 4.68, 9.81], [0.0, 7.02, 9.81], [-0.0, 9.36, 9.75], [2.34, 2.34, 12.07], [4.68, 4.68, 12.5], [2.34, 2.34, 15.25], [4.68, 4.68, 15.67], [-0.0, 7.02, 17.94], [2.34, 4.68, 17.94], [2.34, 2.34, 17.94], [4.68, 4.68, 20.2], [2.34, 2.34, 20.62], [0.0, 0.0, 23.38], [2.34, 2.34, 23.8], [-2.34, 4.68, 26.04], [0.0, 2.34, 26.04], [-4.66, 4.69, 25.77], [-2.24, 7.11, 28.34], [0.21, 0.22, 29.14], [0.0, 4.68, 7.28], [2.34, 7.02, 7.52], [-2.34, 4.68, 9.81], [0.0, 2.34, 9.81], [-0.0, 4.68, 9.75], [2.34, 7.02, 12.07], [-0.0, 4.68, 12.5], [-2.34, 2.34, 15.25], [-0.0, 4.68, 15.67], [-0.0, 2.34, 17.94], [-2.34, 4.68, 17.94], [2.34, 7.02, 17.94], [-0.0, 4.68, 20.2], [2.34, 7.02, 20.62], [0.0, 4.68, 23.38], [2.34, 7.02, 23.8], [2.34, 4.68, 26.07], [0.01, 7.02, 26.06], [-0.01, 4.66, 25.78], [2.25, 6.93, 28.34], [-0.22, 4.47, 29.14], [1.06, 5.96, 50.32], [-1.28, 3.63, 48.91], [2.23, 4.8, 49.19], [-0.97, 1.59, 49.17], [0.75, 3.32, 49.17], [1.06, 5.97, 47.74], [-1.28, 3.63, 46.92], [1.06, 5.97, 45.71], [-0.11, 2.46, 45.62], [1.32, 3.89, 45.66], [3.14, 5.71, 45.66], [-1.28, 3.63, 44.39], [1.06, 5.97, 43.64], [-1.28, 3.63, 42.35], [2.23, 4.8, 42.35], [-1.01, 1.56, 42.35], [0.79, 3.37, 42.35], [1.06, 5.97, 41.06], [-1.28, 3.63, 40.31], [1.06, 5.97, 39.02], [-0.11, 2.46, 39.02], [1.33, 3.9, 39.02], [3.13, 5.71, 39.02], [-1.28, 3.63, 37.73], [1.06, 5.97, 36.98], [-1.28, 3.63, 35.7], [2.23, 4.8, 35.75], [-1.01, 1.55, 35.66], [0.8, 3.37, 35.65], [1.05, 5.96, 34.43], [-1.29, 3.61, 33.63], [1.05, 5.95, 32.45], [-0.11, 2.45, 32.3], [1.37, 3.89, 32.16], [3.09, 5.69, 32.22], [-1.12, 3.78, 31.07], [3.4, 3.62, 50.32], [1.06, 1.29, 48.91], [-0.11, 7.14, 49.19], [-3.31, 3.93, 49.17], [-1.59, 5.66, 49.17], [3.4, 3.63, 47.74], [1.06, 1.29, 46.92], [3.4, 3.63, 45.71], [-2.45, 4.8, 45.62], [-1.02, 6.23, 45.66], [0.8, 8.05, 45.66], [1.06, 1.29, 44.39], [3.4, 3.63, 43.64], [1.06, 1.29, 42.35], [-0.11, 7.14, 42.35], [-3.35, 3.9, 42.35], [-1.55, 5.71, 42.35], [3.4, 3.63, 41.06], [1.06, 1.29, 40.31], [3.4, 3.63, 39.02], [-2.45, 4.8, 39.02], [-1.01, 6.23, 39.02], [0.79, 8.05, 39.02], [1.06, 1.29, 37.73], [3.4, 3.63, 36.98], [1.06, 1.29, 35.7], [-0.11, 7.14, 35.75], [-3.36, 3.89, 35.65], [-1.54, 5.7, 35.66], [3.41, 3.63, 34.43], [1.07, 1.3, 33.63], [3.41, 3.63, 32.44], [-2.44, 4.79, 32.3], [-1.01, 6.27, 32.22], [0.79, 7.99, 32.16], [0.9, 1.12, 31.07]], "relaxed_positions_A": [[0.0, 9.36, 7.28], [2.34, 2.34, 7.52], [2.34, 4.68, 9.81], [0.0, 7.02, 9.81], [-0.0, 9.36, 9.75], [2.34, 2.34, 12.07], [4.68, 4.68, 12.5], [2.34, 2.34, 15.25], [4.68, 4.68, 15.67], [0.0, 7.02, 17.94], [2.34, 4.68, 17.94], [2.34, 2.34, 17.94], [4.68, 4.68, 20.2], [2.34, 2.34, 20.62], [0.0, 0.0, 23.38], [2.34, 2.34, 23.8], [-2.34, 4.68, 26.05], [-0.0, 2.34, 26.05], [-4.66, 4.7, 25.8], [-2.25, 7.12, 28.34], [0.16, 0.18, 29.14], [0.0, 4.68, 7.28], [2.34, 7.02, 7.52], [-2.34, 4.68, 9.81], [0.0, 2.34, 9.81], [-0.0, 4.68, 9.75], [2.34, 7.02, 12.07], [0.0, 4.68, 12.5], [-2.34, 2.34, 15.25], [0.0, 4.68, 15.67], [0.0, 2.34, 17.94], [-2.34, 4.68, 17.94], [2.34, 7.02, 17.94], [0.0, 4.68, 20.2], [2.34, 7.02, 20.62], [0.0, 4.68, 23.38], [2.34, 7.02, 23.8], [2.34, 4.68, 26.05], [-0.0, 7.02, 26.05], [-0.02, 4.66, 25.8], [2.24, 6.93, 28.34], [-0.18, 4.52, 29.13], [1.06, 5.95, 50.23], [-1.28, 3.62, 48.82], [2.23, 4.79, 49.1], [-0.97, 1.58, 49.08], [0.76, 3.31, 49.08], [1.06, 5.95, 47.66], [-1.28, 3.62, 46.84], [1.06, 5.96, 45.63], [-0.1, 2.45, 45.54], [1.32, 3.88, 45.58], [3.15, 5.7, 45.58], [-1.27, 3.62, 44.3], [1.07, 5.96, 43.55], [-1.27, 3.62, 42.26], [2.24, 4.79, 42.26], [-1.0, 1.54, 42.26], [0.8, 3.36, 42.26], [1.07, 5.96, 40.98], [-1.27, 3.62, 40.22], [1.07, 5.96, 38.93], [-0.1, 2.45, 38.93], [1.34, 3.88, 38.93], [3.14, 5.7, 38.93], [-1.27, 3.62, 37.65], [1.07, 5.96, 36.89], [-1.28, 3.62, 35.6], [2.24, 4.79, 35.64], [-1.01, 1.54, 35.6], [0.8, 3.36, 35.6], [1.07, 5.96, 34.33], [-1.3, 3.59, 33.56], [1.08, 5.97, 32.33], [-0.1, 2.44, 32.22], [1.35, 3.89, 32.11], [3.12, 5.68, 32.16], [-1.14, 3.75, 30.98], [3.4, 3.61, 50.23], [1.06, 1.28, 48.82], [-0.11, 7.13, 49.1], [-3.31, 3.92, 49.08], [-1.58, 5.65, 49.08], [3.4, 3.62, 47.66], [1.06, 1.28, 46.84], [3.4, 3.62, 45.63], [-2.44, 4.79, 45.54], [-1.02, 6.22, 45.58], [0.81, 8.04, 45.58], [1.07, 1.28, 44.3], [3.41, 3.62, 43.55], [1.07, 1.28, 42.26], [-0.1, 7.13, 42.26], [-3.34, 3.88, 42.26], [-1.54, 5.7, 42.26], [3.41, 3.62, 40.98], [1.07, 1.28, 40.22], [3.41, 3.62, 38.93], [-2.44, 4.79, 38.93], [-1.0, 6.22, 38.93], [0.8, 8.04, 38.93], [1.07, 1.28, 37.65], [3.41, 3.62, 36.89], [1.07, 1.28, 35.6], [-0.1, 7.13, 35.64], [-3.35, 3.88, 35.6], [-1.53, 5.69, 35.6], [3.41, 3.62, 34.33], [1.09, 1.3, 33.56], [3.4, 3.61, 32.33], [-2.44, 4.79, 32.22], [-0.99, 6.24, 32.16], [0.79, 8.01, 32.11], [0.94, 1.15, 30.98]], "largest_force_eV_per_A": 0.039}, "notes_on_the_results": {"warnings": ["The slab of Ca₄Sb₂O carries a field, by which its levels are put 0.16 eV higher at the interface than in its middle. The values are less sure for that.", "The slab of SnO₂ carries a field, by which its levels are put 0.38 eV lower at the interface than in its middle. The values are less sure for that.", "In r²SCAN's narrower gaps the two crystals' bands overlap, so charge that passes between them may make the offsets too small."]}, "run_times": ["structure search with the learned potential PET-MAD and D3 (114 atoms): 214 s on 16 vCPUs (Intel Xeon).", "r²SCAN+rVV10 potentials and edges of a bulk crystal in our DFT code, 2 runs (6 to 7 atoms): 6 to 9 s each on 16 vCPUs (AMD EPYC, Intel Xeon).", "HSE06 band edges of a bulk crystal in our DFT code, 2 runs (6 to 7 atoms): 5 to 9 s each on 16 vCPUs (AMD EPYC).", "r²SCAN+rVV10 relaxation of a slab in our DFT code, 3 runs (42 to 114 atoms): 58 to 516 s each on 16 vCPUs (AMD EPYC, Intel Xeon).", "r²SCAN+rVV10 single point of a slab in our DFT code, 3 runs (42 to 114 atoms): 43 to 250 s each on 16 vCPUs (AMD EPYC, Intel Xeon)."]}